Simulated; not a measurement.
{"material": "C2/c GdNbO₄(110) on Cmcm CaPtO₃(001)", "family": "junctions of semiconductors and insulators", "design": {"substrate": "CaPtO3", "film": "GdNbO4", "fit": 1}, "method": "One abrupt interface between two stoichiometric slabs in vacuum, at 0 K, with the film strained to the substrate. Indices are on the axes of each space group's standard setting. Each crystal was relaxed beforehand in r²SCAN+rVV10 in VASP. The learned potential PET-MAD ranked its faces and endings, and with D3 chose the arrangement, and but for magnetic metals and some other magnets set the film's thinning and inner displacements and each slab's far face, which DFT holds as they are. r²SCAN+rVV10 in our DFT code (PAW, 480 eV, dipole correction) relaxed up to 6 Å on each side of the interface, and the same atoms of each slab alone, for up to three pairs of endings. The values are those of the pair with the highest work of separation less the cost of its two cuts, which is the potential's less what the bare slabs gain in DFT. A further search with PET-MAD and D3 then tried CaPtO₃(001) with further neutral cuts. Its best pair of endings was relaxed in the same way, with its next if that was within 0.5 J/m², unless the potential put them over 1.5 J/m² behind the first search's best. They're ranked against single points of the first search's leading pair on that build, whose relaxed bare film they use where they share it. In that ranking the cuts' costs are from the bare slabs' DFT energies. Any lead of under 0.4 J/m² then counts as a tie, as does one against a further pair that rests on the cost of a slab whose two faces are unlike. Band edges are those of the unstrained bulk crystals in HSE06, plus any spin–orbit shift, lined up by the atoms' potentials in each slab's middle, and followed to the interface along any field there. The spin–orbit shifts of CaPtO₃ and GdNbO₄ are from r²SCAN in VASP.", "check_against_measurements": {"summary": "The valence offsets were compared with published measurements on 103 pairs, whatever face was measured, and the conduction offsets on 40, many of them derived from measured gaps. They were 0.91 and 0.93 eV off (root mean square). Half of the valence offsets were within 0.38 eV, but 19 missed by over 1 eV, and the worst by 3.9 eV. Sorted afterwards, those with a face that is said to be made neutral by a partly filled plane, or with a warning of a field, did no better than predicting no change, and those with a gap of over 6 eV were about 1.2 eV off. The work and the dipole are unchecked. About a fifth of the library was added after this comparison: most of its magnets, ordered alloys and semimetals, every crystal of over 24 atoms, and those with Pr, Nd or a noble gas.", "properties": {"valence offset": {"bar": "missed, with a mean error in a change of 0.92 eV, against a bar of 0.35 and 1.76 for predicting no change", "least_change_taken_as_resolved": "0.95 eV"}, "conduction offset": {"bar": "missed, with a mean error in a change of 0.70 eV, against a bar of 0.35 and 1.42 for predicting no change", "least_change_taken_as_resolved": "0.95 eV"}}}, "known_limit": "Our DFT code often warns that a k-mesh, which is shifted off Γ, lacks the crystal's symmetry. For 107 bulk crystals with that warning, the HSE06 gaps were within 0.1 eV of VASP's. Its effect on the slabs is untested.", "warnings": ["Nothing tests how far the two crystals would react in time, or whether this interface could be grown. Other faces, endings or oxygen contents can give very different values."], "caution": "Some of these results are doubtful; see the notes after them.", "substrate": {"formula": "CaPtO3", "space_group": "Cmcm", "lattice_lengths_A": [3.142, 9.849, 7.357], "face": "(001)", "cells_in_the_ending": 2, "outer_planes_before_relaxing": "O₂, Pt₂ at 0.3 Å, O₂ at 0.7 Å, Ca₂O₂ at 2.2 Å", "on_the_relaxed_bare_face": "each element's outermost atom lies at a depth of 0.0 Å for O, 0.4 Å for Pt and 2.0 Å for Ca", "hse06_gap_eV": 3.1, "r2scan_rvv10_gap_without_spin_orbit_coupling_eV": 1.64, "spin_orbit_coupling_included": true, "bare_ionisation_energy_eV": 7.62, "bare_electron_affinity_eV": 4.52}, "film": {"formula": "GdNbO4", "space_group": "C2/c", "lattice_lengths_A": [7.089, 11.015, 5.095], "face": "(110)", "cells_in_the_ending": 1, "outer_planes_before_relaxing": "GdO, O at 0.5 Å, O at 0.8 Å, NbO at 1.4 Å", "on_the_relaxed_bare_face": "each element's outermost atom lies at a depth of 0.0 Å for O, 0.4 Å for Gd and 1.2 Å for Nb", "note": "The lattice lengths are the unstrained crystal's, and the bare levels the strained film's.", "hse06_gap_eV": 5.19, "r2scan_rvv10_gap_without_spin_orbit_coupling_eV": 4.11, "spin_orbit_coupling_included": true, "bare_ionisation_energy_eV": 6.64, "bare_electron_affinity_eV": 1.45}, "fit": "1 cell of GdNbO₄(110) on 2 of CaPtO₃(001), with [001] along [110], in 30.9 Å² and 108 atoms; the film is strained by +4.0% and −4.5% in the plane and +0.7% along its normal", "values": {"valence_offset_eV": -0.82, "conduction_offset_eV": 1.27, "work_of_separation_J_per_m2": 2.47, "shortest_distance_across_A": 1.96, "interface_dipole_eV": -1.8, "alignment": "straddling (type I), with the lower conduction edge in CaPtO₃ and the higher valence edge in CaPtO₃"}, "standard_errors": {"work_of_separation_J_per_m2": 0.16, "valence_offset_eV": 0.27, "conduction_offset_eV": 0.27, "interface_dipole_eV": 1.05, "shortest_distance_across_A": 0.15}, "definitions": {"valence_offset_eV": "The film's valence edge less the substrate's.", "conduction_offset_eV": "The film's conduction edge less the substrate's.", "work_of_separation_J_per_m2": "The energy to part the interface into two relaxed slabs, with the film still strained.", "shortest_distance_across_A": "The shortest distance between an atom of the substrate and one of the film.", "interface_dipole_eV": "How far joining raises the film's levels against the substrate's, from where a common vacuum level puts them.", "standard_errors": "Rough allowances for tied endings, a field in a slab, charge in r²SCAN's bands or a semimetal's gap on the k-mesh. They aren't statistical, and leave out the method's own error."}, "search": ["the learned potential PET-MAD, with D3's dispersion, relaxed 32 placings in its first search and 32 more in its further one, and has a work of separation of 2.50 J/m² for the reported placing", "CaPtO₃ ends, before relaxing and in 2 cells of its face, in O₂, Pt₂ at 0.3 Å, O₂ at 0.7 Å, Ca₂O₂ at 2.2 Å", "GdNbO₄ ends, before relaxing and in one cell of its face, in GdO, O at 0.5 Å, O at 0.8 Å, NbO at 1.4 Å", "the potential has no spin, and was given Y in place of Gd"], "other_endings": ["in the same DFT with CaPtO₃ ending in Ca₂O₂, O₂ at 1.5 Å, Pt₂ at 1.8 Å, O₂ at 2.2 Å, which ranks 0.32 J/m² behind: valence offset −1.36 eV, conduction offset +0.73 eV, dipole +0.30 eV and work of separation 2.15 J/m², with a bare ionisation energy of 4.98 eV for CaPtO₃ and Gd–O nearest across (its joined cell's furthest atom, of Ca, moved 0.91 Å; less sure, for states deep in a bare slab's gap)", "in the same functional, on the earlier build, with CaPtO₃ ending in CaO, O₂ at 1.5 Å, Pt₂ at 1.8 Å, O₂ at 2.2 Å, which ranks 1.04 J/m² behind: valence offset −0.26 eV, conduction offset +1.83 eV, dipole +0.77 eV and work of separation 1.64 J/m², with a bare ionisation energy of 5.58 eV for CaPtO₃ and Gd–O nearest across (its joined cell's furthest atom, of O, moved 0.93 Å; less sure, for states deep in a bare slab's gap)"], "bonding": "shortest distance across 1.96 Å (O–Pt, the film's atom first); contacts within 1.17 times their covalent radii and 0.7 Å of both atoms' shortest: O–Pt 6.5 per nm² at 1.96–2.27 Å, Gd–O 6.5 per nm² at 2.27–2.48 Å", "structure": {"cell_A": [[1.571, 4.924, 0.0], [-6.284, 0.0, 0.0], [0.0, 0.0, 53.76]], "symbols": "Ca O Ca O O O Pt Pt O O Ca O Ca O O O Pt Pt O O Ca O Ca O O O Pt Pt O O Ca O Ca O O O Pt Pt O O Ca O Ca O O O Pt Pt O O Ca O Ca O O O Pt Pt O O Gd O O O Nb O O Nb O O O Gd Gd O O O Nb O O Nb O O O Gd Gd O O O Nb O O Nb O O O Gd Gd O O O Nb O O Nb O O O Gd", "substrate_atoms": 60, "positions_from_the_learned_potential_A": [[-4.71, 2.34, 7.07], [-0.0, 0.84, 6.82], [-1.57, 2.34, 7.07], [-3.14, 0.84, 6.82], [0.0, 3.74, 8.28], [-3.14, 3.74, 8.28], [0.0, 0.06, 8.69], [-3.14, 0.06, 8.69], [-4.71, 1.29, 9.11], [-1.57, 1.29, 9.11], [-0.0, 2.49, 10.58], [-4.72, 4.11, 10.53], [-3.14, 2.49, 10.58], [-1.57, 4.11, 10.53], [-4.71, 1.27, 12.02], [-1.57, 1.27, 12.02], [0.0, 0.0, 12.37], [-3.14, 0.0, 12.37], [0.0, 3.65, 12.72], [-3.14, 3.65, 12.72], [-4.71, 2.47, 14.21], [0.0, 0.82, 14.21], [-1.57, 2.47, 14.21], [-3.14, 0.82, 14.21], [0.0, 3.65, 15.7], [-3.14, 3.65, 15.7], [0.0, 0.0, 16.05], [-3.14, 0.0, 16.05], [-4.71, 1.27, 16.4], [-1.57, 1.27, 16.4], [-0.0, 2.45, 17.89], [-4.71, 4.11, 17.89], [-3.14, 2.45, 17.89], [-1.57, 4.11, 17.89], [-4.71, 1.27, 19.38], [-1.57, 1.27, 19.38], [0.0, 0.0, 19.73], [-3.14, 0.0, 19.73], [0.0, 3.65, 20.08], [-3.14, 3.65, 20.08], [-4.71, 2.47, 21.57], [0.0, 0.82, 21.57], [-1.57, 2.47, 21.57], [-3.14, 0.82, 21.57], [0.01, 3.66, 23.06], [-3.15, 3.66, 23.06], [-0.0, 0.01, 23.41], [-1.57, 4.91, 23.38], [-4.71, 1.26, 23.76], [-1.58, 1.26, 23.72], [-0.0, 2.4, 25.28], [-4.71, 4.14, 25.27], [-3.14, 2.41, 25.23], [-1.59, 4.04, 25.16], [-4.69, 1.23, 26.87], [-1.55, 1.17, 26.67], [-4.72, 4.83, 27.15], [-1.53, 4.83, 26.97], [-0.0, 3.6, 27.37], [-3.11, 3.59, 27.35], [-3.84, 0.65, 46.46], [-4.92, 2.61, 46.94], [-1.66, 0.42, 46.67], [-1.48, 3.38, 45.92], [0.71, 3.9, 45.8], [-3.97, 4.81, 45.3], [-3.54, 1.75, 44.67], [-1.88, 2.58, 44.27], [0.26, 3.13, 44.03], [-1.12, 1.01, 43.5], [-2.21, 4.01, 43.16], [-5.17, 1.04, 43.2], [-0.36, 4.53, 41.91], [-3.31, 1.64, 41.93], [-4.39, 4.6, 41.52], [0.52, 2.37, 41.19], [-3.6, 3.02, 40.73], [-1.92, 3.72, 40.43], [-1.61, 0.67, 39.91], [0.07, 1.36, 39.61], [-4.05, 2.0, 39.15], [-3.86, 4.7, 38.83], [-0.25, 2.76, 38.42], [-1.58, 4.78, 38.39], [-4.69, 3.29, 37.14], [-1.31, 0.38, 37.11], [-2.41, 3.36, 36.7], [-3.79, 1.13, 36.38], [-1.62, 1.78, 35.92], [0.05, 2.48, 35.62], [-4.35, 4.35, 35.1], [-4.24, 0.12, 34.8], [-2.08, 0.76, 34.34], [-1.88, 3.46, 34.01], [-4.51, 1.54, 33.65], [0.4, 3.54, 33.6], [-2.71, 2.08, 32.38], [-4.11, 4.02, 32.22], [-0.46, 1.93, 32.19], [-0.26, 4.75, 31.49], [-5.96, 0.61, 31.11], [-4.22, 1.18, 30.95], [-2.36, 3.1, 30.28], [-0.73, 3.89, 29.89], [1.45, 4.62, 29.34], [0.14, 2.24, 29.64], [-2.9, 0.45, 28.84], [-4.06, 2.37, 28.96]], "relaxed_positions_A": [[-4.71, 2.34, 7.07], [0.0, 0.84, 6.82], [-1.57, 2.34, 7.07], [-3.14, 0.84, 6.82], [0.0, 3.74, 8.28], [-3.14, 3.74, 8.28], [0.0, 0.06, 8.69], [-3.14, 0.06, 8.69], [-4.71, 1.29, 9.11], [-1.57, 1.29, 9.11], [-0.0, 2.49, 10.58], [-4.72, 4.11, 10.53], [-3.14, 2.49, 10.58], [-1.57, 4.11, 10.53], [-4.71, 1.27, 12.02], [-1.57, 1.27, 12.02], [0.0, 0.0, 12.37], [-3.14, 0.0, 12.37], [0.0, 3.65, 12.72], [-3.14, 3.65, 12.72], [-4.71, 2.47, 14.21], [0.0, 0.82, 14.21], [-1.57, 2.47, 14.21], [-3.14, 0.82, 14.21], [0.0, 3.65, 15.7], [-3.14, 3.65, 15.7], [0.0, 0.0, 16.05], [-3.14, 0.0, 16.05], [-4.71, 1.27, 16.4], [-1.57, 1.27, 16.4], [0.0, 2.45, 17.89], [-4.71, 4.11, 17.89], [-3.14, 2.45, 17.89], [-1.57, 4.11, 17.89], [-4.71, 1.27, 19.38], [-1.57, 1.27, 19.38], [0.0, 0.0, 19.73], [-3.14, 0.0, 19.73], [0.0, 3.65, 20.08], [-3.14, 3.65, 20.08], [-4.71, 2.47, 21.57], [0.0, 0.82, 21.57], [-1.57, 2.47, 21.57], [-3.14, 0.82, 21.57], [0.02, 3.65, 23.05], [-3.15, 3.65, 23.05], [0.01, 0.0, 23.41], [-1.56, 4.9, 23.38], [-4.7, 1.25, 23.77], [-1.57, 1.26, 23.74], [0.02, 2.39, 25.29], [-4.68, 4.13, 25.26], [-3.12, 2.4, 25.25], [-1.57, 4.03, 25.16], [-4.68, 1.21, 26.85], [-1.54, 1.14, 26.69], [-4.71, 4.82, 27.14], [-1.51, 4.81, 26.97], [0.02, 3.58, 27.34], [-3.09, 3.59, 27.35], [-3.85, 0.66, 46.61], [-4.94, 2.63, 47.09], [-1.68, 0.44, 46.82], [-1.5, 3.39, 46.07], [0.7, 3.91, 45.95], [-3.99, 4.82, 45.45], [-3.55, 1.76, 44.83], [-1.9, 2.59, 44.42], [0.24, 3.14, 44.18], [-1.14, 1.02, 43.65], [-2.22, 4.03, 43.31], [-5.19, 1.05, 43.35], [-0.38, 4.54, 42.06], [-3.33, 1.65, 42.09], [-4.4, 4.62, 41.67], [0.5, 2.39, 41.34], [-3.62, 3.03, 40.88], [-1.94, 3.73, 40.59], [-1.63, 0.68, 40.06], [0.05, 1.37, 39.76], [-4.07, 2.02, 39.3], [-3.88, 4.71, 38.98], [-0.27, 2.77, 38.57], [-1.6, 4.79, 38.55], [-4.7, 3.3, 37.29], [-1.32, 0.4, 37.26], [-2.43, 3.38, 36.85], [-3.8, 1.14, 36.53], [-1.64, 1.79, 36.07], [0.04, 2.49, 35.77], [-4.37, 4.37, 35.25], [-4.26, 0.13, 34.95], [-2.1, 0.78, 34.49], [-1.9, 3.47, 34.17], [-4.55, 1.51, 33.77], [0.38, 3.56, 33.72], [-2.74, 2.08, 32.47], [-4.12, 4.04, 32.29], [-0.46, 1.96, 32.24], [-0.29, 4.77, 31.59], [-5.99, 0.6, 31.16], [-4.25, 1.15, 30.99], [-2.39, 3.1, 30.34], [-0.76, 3.9, 30.0], [1.42, 4.64, 29.39], [0.09, 2.26, 29.68], [-2.93, 0.39, 28.86], [-4.09, 2.36, 28.97]], "largest_force_eV_per_A": 0.051}, "notes_on_the_results": {"warnings": ["Alone, the slab of CaPtO₃ has states deep in its gap, as a face that isn't fully reconstructed does. Its bare levels, the dipole and the work may therefore be far from a real surface's, and so may the line-up where the crystals hardly bond.", "The 4f electrons of Gd are held in the core, as for a trivalent atom. The earlier build, which ran the first search's pairs and any first HSE06 run, had pslibrary's PAW files with an added f projector that was set by agreement with VASP.", "Another arrangement ties with the reported one, so its values could have come first.", "The comparison with measurements was made on an earlier build than this pair's runs, and wasn't repeated on theirs."]}, "run_times": ["structure search with the learned potential PET-MAD and D3 (108 atoms): 256 s on 16 vCPUs (AMD EPYC).", "r²SCAN+rVV10 potentials and edges of a bulk crystal in our DFT code (10 atoms): 5 s on 16 vCPUs (AMD EPYC).", "HSE06 band edges of a bulk crystal in our DFT code (10 atoms): 6 s on 16 vCPUs (AMD EPYC).", "r²SCAN+rVV10 potentials and edges of a bulk crystal in our DFT code (12 atoms): 18 s on 16 vCPUs (AMD EPYC).", "HSE06 band edges of a bulk crystal in our DFT code (12 atoms): 48 s on 16 vCPUs (AMD EPYC).", "r²SCAN+rVV10 relaxation of a slab in our DFT code, 2 runs (48 to 108 atoms): 189 to 1,638 s each on 16 vCPUs (AMD EPYC).", "r²SCAN+rVV10 single point of a slab in our DFT code, 2 runs (48 to 108 atoms): 28 to 733 s each on 16 vCPUs (AMD EPYC, Intel Xeon).", "r²SCAN+rVV10 relaxation of a slab in our DFT code (60 atoms): 67 s on 16 vCPUs (AMD EPYC).", "r²SCAN+rVV10 single point of a slab in our DFT code (60 atoms): 27 s on 16 vCPUs (AMD EPYC).", "structure search with the learned potential PET-MAD and D3 (108 atoms): 355 s on 16 vCPUs (AMD EPYC).", "r²SCAN+rVV10 single point of a slab in our DFT code, 3 runs (108 atoms): 76 to 100 s each on 16 vCPUs (AMD EPYC).", "r²SCAN+rVV10 single point of a slab in our DFT code, 4 runs (48 to 60 atoms): 60 to 133 s each on 8 vCPUs (AMD EPYC, Intel Xeon).", "potentials and band edges of a bulk crystal in our DFT code, in r²SCAN+rVV10, 2 runs (10 to 12 atoms): 12 to 23 s each on 16 vCPUs (Intel Xeon).", "r²SCAN+rVV10 relaxation of a slab in our DFT code, 4 runs (60 to 108 atoms): 59 to 710 s each on 16 vCPUs (AMD EPYC, Intel Xeon).", "energies of bare slabs, with their faces cut and relaxed, in the learned potential PET-MAD with D3, 2 runs (60 atoms): 27 to 32 s each on 4 vCPUs (AMD EPYC).", "HSE06 band edges of CaPtO₃, at listed points and over the zone, in our DFT code (10 atoms): 29 s on 16 vCPUs (Intel Xeon).", "HSE06 band edges of GdNbO₄, at listed points and over the zone, in our DFT code (12 atoms): 24 s on 16 vCPUs (AMD EPYC)."]}